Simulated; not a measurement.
{"formula": "FrLi3S2", "space_group": "C2/m", "property": "orbital make-up of the electronic states", "method": {"name": "r²SCAN, with Löwdin's projections of the states", "program": "our DFT code", "known_error": "In our tests on 61 crystals, our DFT code and VASP agreed within 0.05 eV on a centre and 1 point on a share nine times in ten, but another choice of orbitals often changes a share by 10 to 60% of itself, and typically moves a centre by 0.1 eV, or by 0.3 for an early metal's d and 0.7 for a metal's p."}, "notes": ["Our DFT code projects the states on free atoms' orbitals, made orthogonal by Löwdin's method, and our own script averages over energy, so counts and shares are approximate.", "A shell's centre is the mean energy of the middle 80% of its filled states, over all its element's atoms, and its marks are the means around their 10% and 90% points. Its count includes its share of the bonds, so a formally empty shell has one too.", "Energies are from the valence-band top, and states are counted down to −17 eV. A shell may have gaps between its marks, so its centre is a mean and needn't be a level. Weight in a distant band can pull a mark far out, and the centre too.", "The shares of the highest filled and the lowest empty state are means over any states that are degenerate with them. Those within 0.3 eV can differ, since a flatter band nearby can outweigh that state.", "The values leave out spin–orbit coupling.", "The remaining notes are on the crystal's structure and ground state.", "Nearly all the compounds of Fr from which the hull is built are copies of like elements' compounds, so a missing competing phase is likelier than usual.", "The gap in r²SCAN is typically 20 to 30% too narrow, by our tests."], "caution": "Some of these results are doubtful; see the notes after them.", "structure": {"cell": {"a": 16.196, "b": 4.216, "c": 8.546, "beta": 112.04}, "sites": [["Fr", "4i", 0.1352, 0, 0.0418], ["Li", "4i", 0.0619, 0, 0.3913], ["Li", "4i", 0.311, 0, 0.5437], ["Li", "4i", 0.4061, 0, 0.3752], ["S", "4i", 0.1894, 0, 0.6414], ["S", "4i", 0.4726, 0, 0.7185]], "relaxed_in": "r²SCAN", "starting_structure": "a guess, made by putting other elements into another crystal's structure, with its cell estimated from like compounds, by learned potentials and a fit to DFT's volumes"}, "values": {"filled_shells": {"S 3p": {"electrons_per_atom": 5.4, "centre_eV": -1.12, "lower_mark_eV": -2.0, "upper_mark_eV": -0.3}}, "shares_within_0.3_eV_of_the_valence_band_top_percent": {"S 3p": 96, "the rest": 4}, "shares_within_0.3_eV_of_the_conduction_band_bottom_percent": {"S 3p": 5, "the rest": 95}, "shares_of_the_highest_filled_state_percent": {"S 3p": 95, "the rest": 5}, "shares_of_the_lowest_empty_state_percent": {"S 3p": 2, "the rest": 98}}, "ground_state": {"method": "r²SCAN", "program": "our DFT code", "energy_above_hull_meV_per_atom": 23, "magnetic_order": "none"}, "notes_on_the_results": {"notes": ["The rest of the states lies in shells that aren't named, such as most elements' outer s, or in no orbital, as between the atoms. At the conduction-band bottom it is so large that the named shells are a poor description. Most metals' empty p shells aren't projected on, so their neighbours' counts and shares take in part of that weight."]}, "run_times": {"this_property": ["Our DFT code, r²SCAN single point with density of states (12 atoms, 144 k-points, 1,372-point k-mesh for the density of states): 76 s on 16 vCPUs (Intel Xeon)."]}}